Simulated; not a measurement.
{"title": "Diffusion of Ru through θ-TaN, as an interstitial", "series": ["Guests in θ-TaN, between the sites", "Ru in conducting nitrides, between the sites"], "method": "Plane-wave PAW DFT in our DFT code, in a neutral periodic cell of the ideal crystal, of fixed size, at 0 K, with no zero-point energy or spin–orbit coupling. The learned potential PET-OMat-S 1.0 proposed starting structures, and gives none of the values. r²SCAN relaxed them with quicker settings: a 2×2×2 k-mesh, a smearing of 0.2 eV, coarser grids, larger cores for a host's late metals, and plane waves that fade out around 390 eV. r²SCAN's energies are single points at those structures, on a 6×6×6 mesh (interpolated from a coarser one) with that cutoff at 510 eV and a search for lower electronic and magnetic states, and are extrapolated from a smearing of 0.1 eV to none. PBEsol, RPBE and optB86b-vdW gave single points on the coarse mesh, with spin only where r²SCAN has moments and with those structures stretched to each one's own lattice, and take r²SCAN's correction for the mesh. HSE06 did likewise at r²SCAN's lattice, for r²SCAN's lowest form and highest saddle alone, though a hybrid on so coarse a mesh is unreliable in a conductor. Tantalum has 13 valence electrons.", "search": "The potential found 13 forms and tried 91 paths between them. r²SCAN then made 18 relaxations, screened the saddles that could matter by single points, and made 8 climbing-image elastic bands, from bent starts. No saddle's vibrations were calculated. The search lets the guest push out a host atom that stays near, but adds no other defect to the ideal crystal. This is diffusion through the perfect lattice, while in a real film grain boundaries are often much faster.", "definitions": "The migration barrier is the highest saddle of the lowest path found on which the guest can travel without end, over the defect's lowest form. The highest saddle over the guest's own element is the solution energy plus the barrier. The guest comes from hexagonal close-packed Ru. A relaxation volume is by how much the defect would swell the crystal at a fixed shape (which the bulk modulus also assumes), and directions are on the conventional cell's three axes.", "known_errors": "Interstitials' barriers in compounds haven't been checked against measurements. In tests, a final mesh 1.6 times as dense moved 9 barriers by 0.01 eV on average (0.4% of their size, and 0.03 eV at most), and 21 vacancies' formation energies by 0.03 eV on average (1.4% of their size, and 0.13 eV at most). Cells of twice the size moved 14 barriers by 0.09 eV on average (3.0% of their size, and 0.39 eV at most), and 12 vacancies' formation energies by 0.07 eV on average (2.3% of their size, and 0.29 eV at most). VASP in our DFT code's place moved 7 barriers by 0.01 eV on average (0.3% of their size, and 0.02 eV at most), and 4 vacancies' formation energies by 0.01 eV on average (0.3% of their size, and 0.02 eV at most). The search can miss a lower path or form. Of 53 routes that a test searched again, twice as hard and with other potentials, 4 ended with a saddle or a resting form over 0.1 eV lower, and 2 with one that much higher, by up to 23% of the barrier. ", "host": {"name": "θ-TaN", "structure": "WC type", "space_group": "P-6m2 (187)", "r²SCAN lattice constants, Å": [2.936, 2.936, 2.885], "r²SCAN bulk modulus, GPa": 357, "supercell": "128 sites, at least 11.54 Å from their images", "formation energy, eV per atom": {"r²SCAN": -1.33, "PBEsol": -1.33, "RPBE": -0.94, "optB86b-vdW": -1.33}, "r²SCAN mean Bader charges, e": {"Ta": 1.66, "N": -1.66}, "r²SCAN chemical potentials, in eV from the pure elements'": {"Ta-rich": {"Ta": 0.0, "N": -2.65}, "N-rich": {"Ta": -2.65, "N": 0.0}}}, "values": {"migration barrier, eV": {"r²SCAN": 2.1, "PBEsol": 2.02, "RPBE": 1.95, "optB86b-vdW": 1.98, "HSE06": 2.51}, "solution energy, eV": {"r²SCAN": 11.56, "PBEsol": 11.42, "RPBE": 10.79, "optB86b-vdW": 11.25}, "highest saddle over the guest's own element, eV": {"r²SCAN": 13.66, "PBEsol": 13.43, "RPBE": 12.75, "optB86b-vdW": 13.23}, "directions": "That barrier is for travel within the (0 0 1) plane or any equivalent.", "migration barrier in all three dimensions (an upper bound), eV": {"r²SCAN": 3.48, "PBEsol": 3.47, "RPBE": 3.31, "optB86b-vdW": 3.42}, "agreement": "r²SCAN, PBEsol, RPBE and optB86b-vdW put the migration barrier from 1.95 to 2.10 eV, a spread of 7% of r²SCAN's value."}, "rates": {"about": "Each is log₁₀ of a rate in s⁻¹, as ν exp(−E/kT) with that functional's energy. ν is 7.1 THz, the frequency in a sine-shaped well of the limiting hop's r²SCAN height, length and mass. That leaves out the entropy and the number of equivalent hops, which can add two or more decades, and an error of 0.1 eV is 0.75 decades at 400 °C.", "one interstitial's passages over the highest saddle": {"100 °C": {"r²SCAN": -15.5, "PBEsol": -14.4, "RPBE": -13.5, "optB86b-vdW": -13.9}, "400 °C": {"r²SCAN": -2.9, "PBEsol": -2.2, "RPBE": -1.8, "optB86b-vdW": -2.0}, "800 °C": {"r²SCAN": 3.0, "PBEsol": 3.4, "RPBE": 3.7, "optB86b-vdW": 3.6}}}, "the lowest form, in r²SCAN": {"form": "The guest lies off the sites, 1.48 Å from the nearest.", "guest's nearest atoms' distances, Å": {"N": [1.92, 2.01, 2.12], "Ta": [2.3, 2.3, 2.43, 2.43]}, "guest's Bader charge, e": -0.63, "guest's Bader volume, Å³": 12.9, "guest's moment, μB": 0.0, "relaxation volume, Å³": 23.3, "atoms around the guest (x y z from it, Å)": "N 0.65 -1.80 0.00; N -1.50 1.34 0.00; N 1.72 1.23 0.00; Ta -1.56 -0.61 -1.58; Ta -1.56 -0.61 1.58; Ta 1.76 -0.75 -1.50; Ta 1.76 -0.75 1.50; Ta 0.15 2.02 -1.47; Ta 0.15 2.02 1.47; N -2.87 -1.45 0.00; N 0.14 -1.50 -2.91; N 0.14 -1.50 2.91; N -1.36 1.10 -2.91; N -1.36 1.10 2.91; N 1.62 1.07 -2.89; N 1.62 1.07 2.89"}, "the highest saddle, in r²SCAN": {"on a hop in which": "an atom of N moves 1.6 Å and the guest moves 1.25 Å", "guest's nearest atoms' distances, Å": {"N": [2.04, 2.13, 2.21], "Ta": [2.31, 2.32, 2.36, 2.36]}, "guest's Bader charge, e": -0.68, "guest's Bader volume, Å³": 14.0, "guest's moment, μB": 0.0, "relaxation volume, Å³": 23.5, "atoms around the guest (x y z from it, Å)": "N 1.97 -0.06 0.55; N -2.07 0.52 -0.05; N -0.56 -2.14 -0.03; Ta -0.58 1.60 1.56; Ta -0.54 1.57 -1.62; Ta 0.97 -1.47 1.56; Ta 1.09 -1.34 -1.62; Ta -2.01 -1.18 1.41; Ta -1.99 -1.18 -1.50; Ta 2.44 1.33 -1.45; N 0.94 0.62 2.95; N -0.53 3.14 -0.04; N 1.00 0.55 -2.99; Ta 2.44 1.54 1.46; N 2.48 -2.22 -0.16"}, "path": {"about": "Energies here are r²SCAN's with the quicker settings, over form A, which is the lowest with the final ones. These hops can be repeated without end, and each round advances the guest by 2.54 Å along [2 1 0] on average.", "forms": {"A": {"energy, eV": 0.0, "form": "The guest lies off the sites, 1.48 Å from the nearest."}, "B": {"energy, eV": 1.46, "form": "The guest is on a site of N, 0.34 Å from its centre. An atom of N (1.9 Å from the guest) lies off the sites, 1.89 Å from an atom of Ta."}}, "hops": [{"from": "A", "to": "B", "in which": "an atom of N moves 1.6 Å and the guest moves 1.25 Å", "top, eV": 2.02}, {"from": "B", "to": "A", "in which": "the guest moves 1.74 Å and an atom of N moves 1.6 Å", "top, eV": 2.02}, {"from": "A", "to": "A", "in which": "an atom of N moves 0.66 Å", "top, eV": 0.1}]}, "run_times": ["r²SCAN relaxation of the perfect supercell, in our DFT code (128 atoms): 56 s on 16 vCPUs (AMD EPYC).", "r²SCAN single points at the full cutoff, on the fine mesh with a search for lower electronic states, and on the coarse mesh, in our DFT code, 3 runs (128 to 129 atoms): 532 to 1,022 s each on 16 vCPUs (AMD EPYC).", "single points in PBEsol, RPBE, optB86b-vdW, in our DFT code, 2 runs (128 to 129 atoms): 117 to 655 s each on 8 vCPUs (AMD EPYC, Intel Xeon).", "relaxations of a reference crystal or molecule in each functional, in our DFT code, 8 runs (1 to 2 atoms): 5 to 23 s each on 8 vCPUs (AMD EPYC).", "a search for forms and paths with the learned potential PET-OMat-S 1.0, which only proposes structures (129 atoms): 2,088 s on 8 vCPUs (AMD EPYC).", "a stretch of the search for the lowest path, which is many r²SCAN relaxations and elastic bands, in our DFT code, 3 runs (129 atoms): 1,466 to 3,386 s each on 16 vCPUs (AMD EPYC, Intel Xeon).", "r²SCAN single points at the full cutoff, on the fine mesh with a search for lower electronic states, and on the coarse mesh, in our DFT code (129 atoms): 587 s on 32 vCPUs (Intel Xeon).", "single points in HSE06, in our DFT code (129 atoms): 58 s on one H200."]}